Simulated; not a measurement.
{"material": "amorphous Si₈₆Sc₁₄ oxide", "family": "silicate, aluminate and oxynitride glasses", "design": {"Al": 0, "Mg": 0, "Sr": 0, "La": 0, "Y": 0, "Sc": 14, "Ta": 0, "Ti": 0, "nitrogen": 0}, "nominal_atomic_percent": {"Si": 29.35, "Sc": 4.78, "O": 65.87}, "method": "One small cell of this glass, which a learned potential quenched from the melt. r²SCAN in the DFT code relaxed the atoms without spin, in a cell whose volume the potential had set, and HSE06 was run on the result. A gap lies between a cell's highest filled and lowest empty levels at Γ, so tail and defect states count. The formation energy is from the elements' crystals and O₂ and N₂ molecules, with no correction. The quench is many orders of magnitude faster than any real melt's, and the glass has no hydrogen or pores, so a deposited film may be denser or lighter. This composition may crystallise or unmix when it is really melted.", "check_against_measurements": "None of these values has been checked against measurements.", "atoms_in_the_cell": {"O": 54, "Sc": 4, "Si": 24}, "shows_crystalline_order": false, "formation_energy_ev_per_atom": -2.975, "r2scan_gap_ev": 3.89, "hse06_gap_ev": 5.228, "relaxation": {"converged": true, "steps": 6, "energy_change_ev": -0.094, "largest_force_left_ev_per_angstrom": 0.06}, "structure_from_the_learned_potential": {"cubic_cell_side_angstrom": 10.702, "positions_angstrom": {"O": [[0.364, 7.531, 9.484], [4.973, 5.638, 4.442], [1.425, 1.021, 3.152], [6.711, 5.388, 9.001], [1.06, 9.546, 4.726], [0.26, 2.611, 7.148], [2.205, 7.719, 3.084], [9.111, 2.634, 0.248], [8.574, 8.819, 9.582], [4.96, 3.076, 5.388], [1.261, 2.537, 9.593], [1.805, 5.202, 10.252], [6.306, 9.473, 8.57], [2.215, 6.555, 8.014], [2.979, 4.846, 6.094], [6.468, 9.336, 0.572], [5.516, 5.187, 6.786], [4.043, 9.179, 4.163], [4.981, 7.315, 8.07], [5.848, 8.662, 5.992], [9.764, 8.049, 0.989], [3.144, 2.341, 1.231], [5.514, 0.433, 5.121], [7.284, 7.182, 1.781], [4.173, 4.841, 9.074], [8.962, 4.292, 7.825], [5.283, 2.028, 3.047], [3.82, 1.851, 8.71], [2.895, 3.268, 3.357], [9.925, 0.956, 4.699], [4.907, 7.604, 2.246], [3.225, 10.282, 9.862], [2.733, 7.732, 10.397], [9.949, 1.016, 8.925], [3.441, 9.508, 1.577], [8.926, 6.214, 9.721], [9.495, 3.538, 5.286], [9.331, 4.898, 1.737], [4.985, 4.319, 1.797], [7.563, 0.606, 9.886], [8.018, 6.633, 7.134], [0.42, 5.176, 6.589], [4.015, 9.941, 7.475], [0.599, 3.115, 1.771], [1.695, 0.51, 7.892], [9.007, 2.535, 2.842], [1.808, 7.176, 5.583], [9.499, 0.082, 0.654], [7.568, 6.035, 4.029], [1.099, 9.655, 0.589], [7.4, 2.086, 4.79], [6.509, 9.291, 3.366], [10.238, 9.86, 2.812], [10.449, 7.288, 3.897]], "Sc": [[5.985, 5.752, 2.697], [6.744, 6.582, 5.688], [9.092, 6.562, 2.696], [2.958, 3.454, 9.852]], "Si": [[8.97, 2.268, 4.419], [5.811, 1.936, 4.598], [6.348, 8.473, 1.925], [9.049, 1.172, 10.253], [2.608, 9.262, 0.199], [9.58, 7.629, 10.064], [1.844, 5.934, 6.589], [10.13, 3.913, 6.739], [7.228, 9.722, 9.852], [3.244, 0.385, 8.447], [10.36, 9.595, 1.251], [5.273, 5.701, 8.364], [0.332, 0.049, 3.916], [5.21, 8.859, 7.587], [9.683, 3.352, 1.606], [4.216, 3.046, 2.358], [3.574, 8.477, 2.788], [8.2, 5.627, 8.387], [1.775, 6.646, 9.589], [1.133, 7.935, 4.342], [4.489, 4.614, 5.612], [0.655, 1.667, 8.408], [5.503, 9.616, 4.648], [1.869, 2.389, 2.393]]}}, "structure_relaxed_by_dft": {"cubic_cell_side_angstrom": 10.702, "positions_angstrom": {"O": [[0.377, 7.551, 9.469], [4.982, 5.666, 4.465], [1.396, 1.007, 3.146], [6.724, 5.373, 9.017], [1.032, 9.542, 4.749], [0.261, 2.588, 7.139], [2.177, 7.753, 3.072], [9.131, 2.635, 0.241], [8.579, 8.823, 9.586], [4.984, 3.095, 5.361], [1.259, 2.529, 9.585], [1.789, 5.22, 10.25], [6.303, 9.47, 8.597], [2.215, 6.55, 8.006], [2.997, 4.841, 6.105], [6.496, 9.359, 0.595], [5.549, 5.188, 6.781], [4.027, 9.214, 4.146], [5.014, 7.308, 8.055], [5.839, 8.668, 5.992], [9.768, 8.044, 0.978], [3.135, 2.328, 1.245], [5.517, 0.44, 5.145], [7.269, 7.183, 1.805], [4.179, 4.853, 9.075], [8.984, 4.286, 7.838], [5.27, 1.977, 3.048], [3.798, 1.882, 8.671], [2.885, 3.22, 3.392], [9.917, 0.945, 4.702], [4.895, 7.637, 2.246], [3.238, 10.322, 9.862], [2.742, 7.754, 10.375], [9.949, 1.008, 8.93], [3.425, 9.537, 1.564], [8.949, 6.216, 9.703], [9.479, 3.537, 5.29], [9.344, 4.895, 1.735], [4.98, 4.285, 1.861], [7.565, 0.623, 9.88], [8.021, 6.604, 7.121], [0.425, 5.163, 6.577], [4.022, 9.948, 7.483], [0.618, 3.125, 1.765], [1.682, 0.49, 7.9], [9.034, 2.542, 2.839], [1.823, 7.163, 5.563], [9.483, 0.081, 0.666], [7.559, 6.018, 4.011], [1.091, 9.681, 0.562], [7.403, 2.086, 4.757], [6.506, 9.286, 3.387], [10.242, 9.832, 2.807], [10.434, 7.266, 3.914]], "Sc": [[5.949, 5.761, 2.715], [6.752, 6.588, 5.684], [9.085, 6.549, 2.708], [2.935, 3.458, 9.84]], "Si": [[8.981, 2.268, 4.417], [5.813, 1.931, 4.586], [6.346, 8.483, 1.935], [9.056, 1.17, 10.253], [2.608, 9.287, 0.17], [9.594, 7.635, 10.05], [1.848, 5.921, 6.582], [10.135, 3.899, 6.742], [7.249, 9.735, 9.862], [3.234, 0.411, 8.439], [10.358, 9.587, 1.238], [5.28, 5.684, 8.365], [0.31, 0.032, 3.912], [5.207, 8.861, 7.606], [9.704, 3.348, 1.595], [4.196, 3.006, 2.381], [3.55, 8.504, 2.775], [8.205, 5.613, 8.391], [1.783, 6.652, 9.581], [1.113, 7.933, 4.345], [4.507, 4.623, 5.624], [0.653, 1.654, 8.409], [5.492, 9.626, 4.656], [1.862, 2.375, 2.404]]}}, "run_times": ["a learned potential's quench at 7 K/ps in LAMMPS, 4 melts to a run, 4 runs (399 to 401 atoms): 3,362 to 3,665 s each on 4 vCPUs (AMD EPYC).", "a learned potential's quench of 6 small cells in LAMMPS (79 atoms): 285 s on 4 vCPUs (AMD EPYC).", "r²SCAN relaxation, 6 runs (79 to 82 atoms): 41 to 97 s each on 16 vCPUs (AMD EPYC, Intel Xeon).", "r²SCAN single point, 6 runs (79 to 82 atoms): 6 to 11 s each on 16 vCPUs (AMD EPYC).", "HSE06 single point, 6 runs (79 to 82 atoms): 19 to 23 s each on 16 vCPUs (AMD EPYC, Intel Xeon)."]}